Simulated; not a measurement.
{"property": "nucleation of a metal on a surface: a small cluster, flat against heaped", "metal": "Sb", "atoms": 2, "substrate": "bare MgO(100)", "series": ["Sb clusters on bare MgO(100), by the number of atoms", "Clusters of 2 atoms on bare MgO(100), by the metal", "Clusters of 2 Sb atoms, by the substrate"], "slab": "The slab was cut from the bulk crystal, with 3 planes, of which the lowest is held. Its back is bare and relaxed. Its cell has 96 atoms.", "method": "Plane-wave PAW DFT, with a dipole correction, a 2×2 k-mesh shifted off Γ and 0.03 eV of Gaussian smearing, from which the energies are extrapolated to none. r²SCAN+rVV10 (cutoff 570 eV) chose the structures. PBEsol (510 eV) and rev-vdW-DF2 (510 eV) relaxed those again wherever they give a value, with no wider search. All are on r²SCAN+rVV10's lattice. HSE06+D3(BJ) (510 eV) gives single points on r²SCAN+rVV10's structures. In the DFT code each final energy had a search for lower electronic states with collinear spins, which doesn't try every magnetic order. There is no spin–orbit, zero-point or thermal term, and no vibrations were calculated. The free atom is in each method's lowest state, which needn't be the real atom's.", "search": "The learned potentials PET-MAD-S v1.6.0 and PET-OMat-S v1.0.0 (with D3) and a third one relaxed 350 random, grown and altered starts, and any that split or came within 4.3 Å of its periodic image was dropped. r²SCAN+rVV10 at 450 eV on a 1×1 k-mesh shifted off Γ began to relax 9 of their low structures, and went on with 5, of which 3 had the full settings. A potential also chose some of the relaxations' steps, but every structure here ends on DFT's own forces (at most 0.06 eV/Å, or 0.08 in the other relaxed methods).", "definitions": "A cluster is heaped if an atom sits on top of others, or stands over 1.2 Å above one and clearly further from the slab, so an upright one counts. Any other is called flat, and can be tilted, puckered or even three-dimensional. Either may be a saddle. One under which a bond of the slab has parted counts apart, as reacted. Reactions, alloying and defects weren't searched for. But for their difference, the energies are of the lower of flat and heaped, and a positive binding is a gain.", "known_errors": "This method missed our own marks against measurements. In r²SCAN+rVV10, dimers' binding on metals had a median error of 47% (0.09 eV; always guessing the measured median gives 34%), too strong in 6 of 14, with the right sign in 10 of 11 changes over 0.1 eV. Lone atoms' binding, nearly all on metals, had a median error of 26% (0.53 eV; always guessing the measured median gives 15%), too strong in 21 of 26, with the right sign in 48 of 62 changes over 0.1 eV. Whether the flat cluster of six is the lower gave the observed wetting in 50 of 59 pairs, and wrongly said 'wets' in 9 and 'does not wet' in 0, while guessing that metals alone are wetted gets 50. No nitride, silica or passivated face was among these. A search of twice the effort from another seed, on 25 random pairs of this sort, ended over 0.1 eV lower for 8 of 129 structures and as much higher for 1 (by at most 1.2 eV, or 11% of that one's binding against free atoms). It found 6 forms that the first hadn't, and missed 3. With a denser mesh (and a metal one layer thicker) or a wider sheet, the binding per atom of 12 clusters of four against free atoms moved by at most 0.09 eV (2%). Heaped less flat moved by at most 0.11 eV (10% of its mean size), but for one case whose new search missed the lowest heap, by 2.0 eV.", "note": "Its flat form's atoms differ in height by 0.9 Å, so that form isn't a level layer.", "energies_eV": {"binding per atom, against lone adatoms": {"r²SCAN+rVV10": 1.1, "PBEsol": 1.26, "rev-vdW-DF2": 1.23, "HSE06+D3(BJ)": 1.07}, "binding of the last atom, against a lone adatom": {"r²SCAN+rVV10": 2.19, "PBEsol": 2.51, "rev-vdW-DF2": 2.46, "HSE06+D3(BJ)": 2.13}, "binding per atom, against free atoms": {"r²SCAN+rVV10": 1.77, "PBEsol": 2.02, "rev-vdW-DF2": 1.93, "HSE06+D3(BJ)": 1.96}}, "agreement_on_the_sign": {"binding per atom, against lone adatoms": "all 4 methods agree"}, "forms_not_found": {"heaped": "Of the heaped structures that r²SCAN+rVV10 followed, 1 became flat."}, "structures_in_r²SCAN+rVV10": {"surface_cell_ang": [[11.87, 0.0], [0.0, 11.87]], "flat": {"shape": "a line", "raised_atoms": 0, "distances_between_neighbours_ang": [2.53], "each_atom's_nearest_in_the_slab_ang": ["O 2.33", "Mg 3.27"], "heights_over_the_clean_slab's_highest_atom_but_H_ang": [2.46, 3.32], "largest_move_of_a_slab_atom_but_H_ang": 0.14, "bader_charge_e": -0.15, "atoms'_Hirshfeld_moments_muB": [0.0, 0.0], "moment_of_the_cell_muB": 0.0, "highest_filled_and_lowest_empty_level_on_the_mesh_from_the_vacuum_eV": [-4.94, -3.52], "binding_within_the_cluster_lifted_off_and_frozen_eV": 2.8, "binding_of_that_frozen_cluster_to_the_slab_eV": 0.75, "distance_to_its_periodic_image_ang": 10.1, "atoms_from_its_middle_ang": ["Sb -0.94 0.74 -0.43", "Sb 0.94 -0.74 0.43"], "nearest_slab_atoms_ang": ["O -0.78 0.56 -2.75", "Mg -2.30 2.08 -2.93", "Mg 0.77 -0.97 -2.83", "Mg 0.77 2.07 -2.92", "Mg -2.29 -0.98 -2.93"]}}, "states_in_HSE06+D3(BJ)": {"flat": {"moment_of_the_cell_muB": 0.0, "highest_filled_and_lowest_empty_level_on_the_mesh_from_the_vacuum_eV": [-5.18, -3.23]}, "clean slab": {"band_edges_from_the_vacuum_on_a_2x2_mesh_through_Gamma_eV": [-6.11, -1.22]}}, "lone_adatom": {"binding_against_the_free_atom_eV": {"r²SCAN+rVV10": 0.68, "PBEsol": 0.76, "rev-vdW-DF2": 0.7, "HSE06+D3(BJ)": 0.89}, "in_r²SCAN+rVV10": {"each_atom's_nearest_in_the_slab_ang": ["O 2.16"], "heights_over_the_clean_slab's_highest_atom_but_H_ang": [2.25], "largest_move_of_a_slab_atom_but_H_ang": 0.11, "bader_charge_e": -0.2, "atoms'_Hirshfeld_moments_muB": [0.8], "moment_of_the_cell_muB": 1.0, "highest_filled_and_lowest_empty_level_on_the_mesh_from_the_vacuum_eV": [-3.97, -3.27]}}, "free_atom's_unpaired_electrons": {"r²SCAN+rVV10": 3.0, "PBEsol": 3.0, "rev-vdW-DF2": 3.0, "HSE06+D3(BJ)": 3.0}, "clean_slab_in_r²SCAN+rVV10": {"band_edges_from_the_vacuum_on_a_2x2_mesh_through_Gamma_eV": [-5.46, -1.36]}, "run_times": ["relaxations with a learned potential, and not DFT, 5 runs (97 to 98 atoms): 1 to 9 s each on one shared H100.", "search for a cluster's structures on the learned potential PET-MAD-S v1.6.0, 2 runs (97 to 98 atoms): 195 to 399 s each on 8 vCPUs (AMD EPYC).", "search for a cluster's structures on the learned potential PET-OMat-S v1.0.0, 2 runs (97 to 98 atoms): 81 to 193 s each on 8 vCPUs (Intel Xeon).", "r²SCAN+rVV10 points of a first look at a cluster, in the DFT code, 9 runs (97 to 98 atoms): 100 to 550 s each on 8 vCPUs (AMD EPYC, AMD EPYC 9755, Intel Xeon).", "r²SCAN+rVV10 points of a first look at a cluster (first steps chosen on PET-MAD-S v1.6.0, corrected to them), in the DFT code, 2 runs (97 to 98 atoms): 366 to 471 s each on 8 vCPUs (AMD EPYC 9755).", "r²SCAN+rVV10 points of a first look at a cluster (first steps chosen on PET-OMat-S v1.0.0, corrected to them), in the DFT code, 6 runs (97 to 98 atoms): 121 to 470 s each on 8 vCPUs (AMD EPYC, Intel Xeon).", "r²SCAN+rVV10 points that relax a cluster (first steps chosen on PET-OMat-S v1.0.0, corrected to them), in the DFT code, 3 runs (97 to 98 atoms): 64 to 160 s each on 8 vCPUs (AMD EPYC, Intel Xeon).", "r²SCAN+rVV10 points that relax a cluster, in the DFT code, 3 runs (98 atoms): 54 to 204 s each on 8 vCPUs (AMD EPYC, Intel Xeon).", "r²SCAN+rVV10 points that relax a cluster, with the search for lower states (first steps chosen on PET-OMat-S v1.0.0, corrected to them), in the DFT code, 2 runs (97 to 98 atoms): 273 to 935 s each on 16 vCPUs (AMD EPYC, Intel Xeon).", "r²SCAN+rVV10 points that relax a cluster, with the search for lower states, in the DFT code, 2 runs (98 atoms): 691 to 700 s each on 16 vCPUs (AMD EPYC, Intel Xeon).", "PBEsol points that relax a cluster, with the search for lower states (first steps chosen on PET-OMat-S v1.0.0, corrected to them), in the DFT code, 2 runs (97 to 98 atoms): 182 to 183 s each on 16 vCPUs (AMD EPYC, Intel Xeon).", "rev-vdW-DF2 points that relax a cluster, with the search for lower states (first steps chosen on PET-OMat-S v1.0.0, corrected to them), in the DFT code, 2 runs (97 to 98 atoms): 243 to 527 s each on 16 vCPUs (Intel Xeon).", "HSE06+D3(BJ) single point of a cluster on its slab, with the search for lower states, in the DFT code, 2 runs (97 to 98 atoms): 53 to 64 s each on one H100.", "r²SCAN+rVV10 single points of a cluster lifted off its slab, with the search for lower states, in the DFT code (2 atoms): 238 s on 8 vCPUs (AMD EPYC 9755).", "r²SCAN+rVV10 relaxation of a clean slab (96 atoms): 110 s on 16 vCPUs (AMD EPYC).", "test of whether clusters break a slab's bonds, on the learned potential PET-MAD-S v1.6.0 (100 atoms): 128 s on 4 vCPUs (AMD EPYC).", "test of whether clusters break a slab's bonds, on the learned potential PET-OMat-S v1.0.0 (100 atoms): 116 s on 4 vCPUs (AMD EPYC).", "drawing of a cluster's random starts, 14 runs (97 to 102 atoms): 2 to 4 s each on 4 vCPUs (AMD EPYC, Intel Xeon).", "PBEsol relaxation of a clean slab, 2 runs (96 atoms): 14 to 66 s each on 16 vCPUs (AMD EPYC).", "rev-vdW-DF2 relaxation of a clean slab, 2 runs (96 atoms): 28 to 109 s each on 16 vCPUs (AMD EPYC).", "r²SCAN+rVV10 single point of a clean slab, with the search for lower states, in the DFT code (96 atoms): 92 s on 16 vCPUs (AMD EPYC).", "r²SCAN+rVV10 states of a free atom in the DFT code (1 atoms): 58 s on 8 vCPUs (AMD EPYC).", "r²SCAN+rVV10 single point of a clean slab, for its band edges, in the DFT code (96 atoms): 9 s on one H200.", "PBEsol single point of a clean slab, with the search for lower states, in the DFT code (96 atoms): 52 s on 16 vCPUs (AMD EPYC).", "PBEsol states of a free atom in the DFT code (1 atoms): 46 s on 8 vCPUs (Intel Xeon).", "rev-vdW-DF2 single point of a clean slab, with the search for lower states, in the DFT code (96 atoms): 68 s on 16 vCPUs (AMD EPYC).", "rev-vdW-DF2 states of a free atom in the DFT code (1 atoms): 109 s on 8 vCPUs (Intel Xeon).", "HSE06+D3(BJ) single point of a clean slab, with the search for lower states, in the DFT code (96 atoms): 44 s on one H200.", "HSE06+D3(BJ) states of a free atom in the DFT code (1 atoms): 38 s on 8 vCPUs (Intel Xeon).", "HSE06+D3(BJ) single point of a clean slab, for its band edges, in the DFT code (96 atoms): 10 s on one H100."]}